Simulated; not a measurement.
{"material": "Ia-3 Tm₂O₃(110) on Fm-3m PbSe(110)", "family": "junctions of semiconductors and insulators", "design": {"substrate": "PbSe", "film": "Tm2O3", "fit": 1}, "method": "One abrupt interface between two stoichiometric slabs in vacuum, at 0 K, with the film strained to the substrate. Indices are on the axes of each space group's standard setting. Each crystal was relaxed beforehand in r²SCAN+rVV10 in VASP. The learned potential PET-MAD ranked its faces and endings, and with D3 chose the arrangement, and but for magnetic metals and some other magnets set the film's thinning and inner displacements and each slab's far face, which DFT holds as they are. r²SCAN+rVV10 in our DFT code (PAW, 480 eV, dipole correction) relaxed up to 6 Å on each side of the interface, and the same atoms of each slab alone, for up to three pairs of endings. The values are those of the pair with the highest work of separation less the cost of its two cuts, which is the potential's less what the bare slabs gain in DFT. Band edges are those of the unstrained bulk crystals in HSE06, plus any spin–orbit shift, lined up by the atoms' potentials in each slab's middle, and followed to the interface along any field there. The spin–orbit shifts of PbSe are HSE06's own, on that build. They're how far the whole zone's edges move, against the mean potential, when the coupling is turned on. The spin–orbit shifts of Tm₂O₃ are from r²SCAN in VASP.", "check_against_measurements": {"summary": "The valence offsets were compared with published measurements on 103 pairs, whatever face was measured, and the conduction offsets on 40, many of them derived from measured gaps. They were 0.91 and 0.93 eV off (root mean square). Half of the valence offsets were within 0.38 eV, but 19 missed by over 1 eV, and the worst by 3.9 eV. Sorted afterwards, those with a face that is said to be made neutral by a partly filled plane, or with a warning of a field, did no better than predicting no change, and those with a gap of over 6 eV were about 1.2 eV off. The work and the dipole are unchecked. About a fifth of the library was added after this comparison: most of its magnets, ordered alloys and semimetals, every crystal of over 24 atoms, and those with Pr, Nd or a noble gas.", "properties": {"valence offset": {"bar": "missed, with a mean error in a change of 0.92 eV, against a bar of 0.35 and 1.76 for predicting no change", "least_change_taken_as_resolved": "0.95 eV"}, "conduction offset": {"bar": "missed, with a mean error in a change of 0.70 eV, against a bar of 0.35 and 1.42 for predicting no change", "least_change_taken_as_resolved": "0.95 eV"}}}, "known_limit": "Where our DFT code holds a lanthanide's 4f shell in the core, it uses pslibrary's PAW files with an added f projector. That projector was set by agreement with VASP, so a repeat in VASP isn't wholly independent. Our DFT code often warns that a k-mesh, which is shifted off Γ, lacks the crystal's symmetry. For 107 bulk crystals with that warning, the HSE06 gaps were within 0.1 eV of VASP's. Its effect on the slabs is untested.", "warnings": ["The 4f electrons of Tm are held in the core, as for a trivalent atom, by pslibrary's PAW files with an added f projector that was set by agreement with VASP.", "Only those faces of Tm₂O₃ that have small cells were tried, so it may have one of lower energy.", "Nothing tests how far the two crystals would react in time, or whether this interface could be grown. Other faces, endings or oxygen contents can give very different values."], "caution": "Some of these results are doubtful; see the notes after them.", "substrate": {"formula": "PbSe", "space_group": "Fm-3m", "lattice_lengths_A": [6.145, 6.145, 6.145], "face": "(110)", "cells_in_the_ending": 1, "outer_planes_before_relaxing": "PbSe, PbSe at 2.2 Å", "on_the_relaxed_bare_face": "each element's outermost atom lies at a depth of 0.0 Å for Se and 0.0 Å for Pb", "hse06_gap_eV": 0.15, "r2scan_rvv10_gap_without_spin_orbit_coupling_eV": 0.57, "spin_orbit_coupling_included": true, "bare_ionisation_energy_eV": 4.61, "bare_electron_affinity_eV": 4.46}, "film": {"formula": "Tm2O3", "space_group": "Ia-3", "lattice_lengths_A": null, "face": "(110)", "cells_in_the_ending": 1, "outer_planes_before_relaxing": "Tm₃O₃, TmO₃ at 0.4 Å, TmO₃ at 1.9 Å, Tm₃O₂ at 2.2 Å", "on_the_relaxed_bare_face": "each element's outermost atom lies at a depth of 0.0 Å for O and 0.1 Å for Tm", "note": "The lattice lengths are the unstrained crystal's, and the bare levels the strained film's.", "hse06_gap_eV": 5.64, "r2scan_rvv10_gap_without_spin_orbit_coupling_eV": 4.57, "spin_orbit_coupling_included": true, "bare_ionisation_energy_eV": 6.08, "bare_electron_affinity_eV": 0.44}, "fit": null, "values": {"valence_offset_eV": -2.49, "conduction_offset_eV": 2.99, "work_of_separation_J_per_m2": 0.77, "shortest_distance_across_A": 2.27, "interface_dipole_eV": -1.03, "alignment": "straddling (type I), with the lower conduction edge in PbSe and the higher valence edge in PbSe"}, "standard_errors": {"work_of_separation_J_per_m2": 0.01, "valence_offset_eV": 0.18, "conduction_offset_eV": 0.18, "interface_dipole_eV": 0.09, "shortest_distance_across_A": 0.01}, "definitions": {"valence_offset_eV": "The film's valence edge less the substrate's.", "conduction_offset_eV": "The film's conduction edge less the substrate's.", "work_of_separation_J_per_m2": "The energy to part the interface into two relaxed slabs, with the film still strained.", "shortest_distance_across_A": "The shortest distance between an atom of the substrate and one of the film.", "interface_dipole_eV": "How far joining raises the film's levels against the substrate's, from where a common vacuum level puts them.", "standard_errors": "Rough allowances for tied endings, a field in a slab, charge in r²SCAN's bands or a semimetal's gap on the k-mesh. They aren't statistical, and leave out the method's own error."}, "search": ["the learned potential PET-MAD, with D3's dispersion, relaxed 32 placings of 2 pairs of endings, and has a work of separation of 0.78 J/m² for this one", "PbSe ends, before relaxing and in one cell of its face, in PbSe, PbSe at 2.2 Å", "Tm₂O₃ ends, before relaxing and in one cell of its face, in Tm₃O₃, TmO₃ at 0.4 Å, TmO₃ at 1.9 Å, Tm₃O₂ at 2.2 Å", "the potential has no spin, and was given Y in place of Tm"], "other_endings": ["in the same DFT with Tm₂O₃ ending in TmO₃, Tm₃O₂ at 0.4 Å, O at 0.6 Å, Tm₃O₃ at 2.0 Å, which ranks 0.02 J/m² behind: valence offset −2.85 eV, conduction offset +2.64 eV, dipole −1.20 eV and work of separation 0.75 J/m², with a bare ionisation energy of 6.26 eV for Tm₂O₃ and O–Pb nearest across (its joined cell's furthest atom, of Pb, moved 2.41 Å; less sure, for a rearranged joined cell)", "another pair of endings ties with the first, in this ranking or in the potential's alone, so its values could have come first"], "bonding": "shortest distance across 2.27 Å (O–Pb, the film's atom first); contacts within 1.17 times their covalent radii and 0.7 Å of both atoms' shortest: O–Pb 2.5 per nm² at 2.27–2.37 Å, Tm–Se 5.0 per nm² at 2.99–3.45 Å, Tm–Pb 3.7 per nm² at 3.35–3.77 Å", "structure": {"cell_A": [[8.69, 6.145, 0.0], [-8.69, 12.29, 0.0], [0.0, 0.0, 56.0]], "symbols": "Pb Se Pb Se Pb Se Pb Se Pb Se Pb Se Pb Se Pb Se Pb Se Pb Se Pb Se Pb Se Pb Se Pb Se Pb Se Pb Se Pb Se Pb Se Pb Se Pb Se Pb Se Pb Se Pb Se Pb Se Pb Se Pb Se Pb Se Pb Se Pb Se Pb Se Pb Se Pb Se Pb Se Pb Se Pb Se Pb Se Pb Se Pb Se Pb Se Pb Se Pb Se Pb Se Pb Se Pb Se Pb Se Pb Se Pb Se Pb Se Pb Se Pb Se Pb Se Pb Se Pb Se Pb Se Pb Se Pb Se Pb Se Pb Se Pb Se Pb Se Pb Se Pb Se Pb Se Pb Se Pb Se Pb Se O Tm O O Tm Tm O O Tm O Tm O O O Tm Tm O O O Tm O Tm O O Tm Tm O O Tm O Tm O O O Tm Tm O O O Tm O Tm O O Tm Tm O O Tm O Tm O O O Tm Tm O O O Tm O Tm O O Tm Tm O O Tm O Tm O O O Tm Tm O O O Tm O Tm O O Tm Tm O O Tm O Tm O O O Tm Tm O O O Tm O Tm O O Tm Tm O O Tm O Tm O O O Tm Tm O O O Tm O Tm O O Tm Tm O O Tm O Tm O O O Tm Tm O O O Tm O Tm O O Tm Tm O O Tm O Tm O O O Tm Tm O O O Tm O Tm O O Tm Tm O O Tm O Tm O O O Tm Tm O O O Tm O Tm O O Tm Tm O O Tm O Tm O O O Tm Tm O O O Tm", "substrate_atoms": 132, "positions_from_the_learned_potential_A": [[-4.34, 6.34, 7.53], [-4.35, 9.13, 7.49], [-2.18, 9.23, 9.43], [-2.17, 6.14, 9.46], [-4.34, 6.17, 11.84], [-4.34, 9.18, 11.84], [-2.17, 9.22, 13.92], [-2.17, 6.14, 13.92], [-4.35, 6.14, 16.09], [-4.35, 9.22, 16.09], [-2.17, 9.22, 18.27], [-2.17, 6.14, 18.27], [-4.35, 6.14, 20.44], [-4.35, 9.22, 20.44], [-2.17, 9.22, 22.61], [-2.17, 6.14, 22.61], [4.29, 12.32, 24.74], [-4.37, 9.21, 24.82], [-2.29, 9.28, 27.24], [-2.08, 6.19, 27.11], [3.77, 11.43, 30.01], [-4.23, 9.37, 29.39], [-4.34, 12.49, 7.53], [-4.35, 15.28, 7.49], [-2.18, 15.37, 9.43], [-2.17, 12.28, 9.46], [-4.34, 12.32, 11.84], [-4.34, 15.33, 11.84], [-2.17, 15.36, 13.92], [-2.17, 12.29, 13.92], [-4.35, 12.29, 16.09], [-4.35, 15.36, 16.09], [-2.17, 15.36, 18.27], [-2.17, 12.29, 18.27], [-4.35, 12.29, 20.44], [-4.35, 15.36, 20.44], [-2.17, 15.36, 22.61], [-2.17, 12.29, 22.61], [-4.31, 12.26, 24.72], [-4.33, 15.35, 24.73], [-2.11, 15.32, 26.93], [-2.17, 12.32, 26.92], [-4.01, 13.13, 29.93], [4.26, 3.34, 28.89], [0.0, 0.2, 7.53], [-0.0, 2.99, 7.49], [2.17, 3.08, 9.43], [-6.52, 12.28, 9.46], [0.0, 0.03, 11.84], [0.0, 3.04, 11.84], [2.17, 3.07, 13.92], [-6.52, 12.29, 13.92], [0.0, 0.0, 16.09], [0.0, 3.07, 16.09], [2.17, 3.07, 18.27], [-6.52, 12.29, 18.27], [0.0, 0.0, 20.44], [0.0, 3.07, 20.44], [2.17, 3.07, 22.61], [-6.52, 12.29, 22.61], [-8.57, 12.23, 24.79], [-0.03, 3.08, 24.73], [2.04, 2.99, 26.98], [-6.63, 12.23, 27.18], [-0.11, 18.14, 28.95], [-0.02, 3.21, 29.0], [0.0, 6.34, 7.53], [-0.0, 9.13, 7.49], [2.17, 9.23, 9.43], [2.17, 6.14, 9.46], [0.0, 6.17, 11.84], [0.0, 9.18, 11.84], [2.17, 9.22, 13.92], [2.17, 6.14, 13.92], [0.0, 6.14, 16.09], [0.0, 9.22, 16.09], [2.17, 9.22, 18.27], [2.17, 6.14, 18.27], [0.0, 6.14, 20.44], [0.0, 9.22, 20.44], [2.17, 9.22, 22.61], [2.17, 6.14, 22.61], [-0.13, 6.2, 24.78], [-0.02, 9.22, 24.76], [2.15, 9.28, 26.9], [2.11, 6.15, 26.97], [0.03, 6.16, 28.96], [0.13, 9.34, 29.02], [0.0, 12.49, 7.53], [-0.0, 15.28, 7.49], [-6.52, 9.23, 9.43], [2.17, 12.28, 9.46], [0.0, 12.32, 11.84], [0.0, 15.33, 11.84], [-6.52, 9.22, 13.92], [2.17, 12.29, 13.92], [0.0, 12.29, 16.09], [-0.0, 15.36, 16.09], [-6.52, 9.22, 18.27], [2.17, 12.29, 18.27], [0.0, 12.29, 20.44], [-0.0, 15.36, 20.44], [2.17, 15.36, 22.61], [2.17, 12.29, 22.61], [0.01, 12.31, 24.81], [0.05, 15.38, 24.78], [-6.34, 9.19, 27.37], [2.15, 12.3, 26.95], [-0.05, 12.25, 28.79], [-0.11, 15.34, 29.24], [4.35, 6.34, 7.53], [4.34, 9.13, 7.49], [-2.18, 3.08, 9.43], [6.52, 6.14, 9.46], [4.35, 6.17, 11.84], [4.35, 9.18, 11.84], [-2.17, 3.07, 13.92], [6.52, 6.14, 13.92], [4.35, 6.14, 16.09], [4.35, 9.22, 16.09], [-2.17, 3.07, 18.27], [6.52, 6.14, 18.27], [4.35, 6.14, 20.44], [4.35, 9.22, 20.44], [-2.17, 3.07, 22.61], [6.52, 6.14, 22.61], [4.35, 6.15, 24.58], [4.35, 9.21, 24.68], [-2.08, 3.17, 26.99], [6.56, 6.15, 26.91], [4.35, 6.14, 28.7], [4.37, 8.99, 29.04], [-2.3, 3.72, 48.51], [-0.4, 17.16, 48.32], [-0.15, 0.89, 48.45], [3.73, 3.35, 48.28], [6.36, 7.71, 48.15], [2.01, 4.61, 48.11], [0.12, 5.77, 48.24], [-4.5, 11.28, 47.94], [4.38, 10.48, 47.97], [6.29, 5.38, 47.9], [-1.12, 4.46, 46.8], [3.06, 5.63, 46.58], [0.71, 17.42, 46.52], [1.04, 3.57, 46.53], [0.64, 1.33, 46.43], [-3.74, 7.43, 46.5], [-5.84, 13.25, 46.28], [-1.51, 2.22, 46.24], [-3.17, 5.24, 46.27], [-5.73, 10.95, 46.17], [-2.37, 8.31, 44.87], [1.83, 4.79, 44.74], [-0.43, 5.4, 44.8], [4.49, 8.46, 44.61], [4.16, 10.73, 44.53], [-0.21, 16.87, 44.52], [3.82, 3.77, 44.46], [0.02, 0.69, 44.32], [6.47, 7.44, 44.32], [-6.72, 10.04, 44.22], [-3.31, 7.45, 42.89], [-5.93, 13.11, 42.84], [1.13, 3.87, 42.84], [-3.21, 5.1, 42.73], [-1.01, 4.77, 42.67], [-5.33, 10.93, 42.68], [-1.43, 2.58, 42.62], [-1.14, 7.1, 42.51], [5.21, 6.57, 42.51], [0.75, 1.71, 42.46], [2.07, 6.84, 41.2], [-4.71, 13.99, 41.11], [-4.56, 7.1, 41.12], [8.34, 6.58, 40.99], [1.97, 4.58, 40.89], [6.32, 7.65, 40.89], [4.31, 8.73, 40.79], [-0.18, 5.13, 40.65], [-0.03, 7.46, 40.66], [1.88, 2.33, 40.57], [-5.48, 10.53, 39.32], [-1.26, 2.59, 39.27], [-3.6, 5.14, 39.27], [5.38, 6.58, 39.16], [-3.73, 7.47, 39.1], [0.59, 1.3, 39.1], [-1.53, 7.13, 39.04], [2.82, 5.29, 38.93], [-7.5, 11.42, 38.93], [-1.43, 4.78, 38.88], [1.99, 2.17, 37.63], [6.19, 7.87, 37.53], [-4.74, 11.58, 37.54], [0.14, 5.4, 37.41], [-0.2, 16.87, 37.31], [4.15, 10.73, 37.31], [8.15, 6.84, 37.21], [-4.35, 6.8, 37.08], [2.1, 4.37, 37.09], [-2.38, 3.92, 37.0], [1.03, 1.32, 35.67], [-1.58, 6.96, 35.62], [5.49, 6.94, 35.58], [-7.57, 11.25, 35.52], [-5.36, 10.91, 35.45], [-0.99, 4.77, 35.43], [2.93, 5.64, 35.37], [-5.45, 13.26, 35.25], [0.88, 3.55, 35.29], [-3.61, 7.87, 35.26], [-2.26, 3.74, 33.83], [-0.32, 17.04, 33.8], [-0.19, 0.92, 33.86], [3.98, 3.51, 33.59], [6.32, 7.59, 33.52], [1.93, 4.67, 33.51], [-0.12, 5.63, 33.45], [-4.61, 11.28, 33.31], [4.34, 10.56, 33.35], [6.21, 5.31, 33.15], [-1.14, 4.19, 31.95], [3.22, 5.73, 31.82], [-7.9, 11.33, 31.94], [0.94, 3.39, 32.14], [0.6, 1.33, 31.81], [-3.76, 7.62, 31.86], [-5.72, 13.1, 31.46], [7.2, 8.19, 31.64], [-3.1, 5.45, 31.47], [-5.89, 10.76, 31.59], [-2.3, 12.93, 48.51], [-0.4, 7.94, 48.32], [-0.15, 10.11, 48.45], [3.73, 12.56, 48.28], [-2.34, 10.78, 48.15], [2.01, 13.83, 48.11], [0.12, 14.99, 48.24], [4.19, 8.2, 47.94], [-4.31, 13.55, 47.97], [-2.4, 8.45, 47.9], [-1.12, 13.67, 46.8], [-5.63, 8.71, 46.58], [0.71, 8.2, 46.52], [1.04, 12.79, 46.53], [0.64, 10.55, 46.43], [4.95, 4.36, 46.5], [2.85, 10.18, 46.28], [-1.51, 11.44, 46.24], [-3.17, 14.46, 46.27], [2.96, 7.87, 46.17], [6.32, 5.24, 44.87], [1.83, 14.01, 44.74], [-0.43, 14.61, 44.8], [-4.2, 11.54, 44.61], [-4.53, 13.8, 44.53], [-0.21, 7.65, 44.52], [3.82, 12.98, 44.46], [0.02, 9.91, 44.32], [-2.22, 10.52, 44.32], [1.97, 6.97, 44.22], [5.38, 4.38, 42.89], [2.76, 10.04, 42.84], [1.13, 13.09, 42.84], [-3.21, 14.32, 42.73], [-1.01, 13.98, 42.67], [3.36, 7.86, 42.68], [-1.43, 11.8, 42.62], [-1.14, 16.32, 42.51], [-3.48, 9.65, 42.51], [0.75, 10.93, 42.46], [-6.62, 9.91, 41.2], [3.98, 10.92, 41.11], [4.13, 4.03, 41.12], [-0.35, 9.65, 40.99], [1.97, 13.8, 40.89], [-2.37, 10.73, 40.89], [-4.38, 11.8, 40.79], [-0.18, 14.35, 40.65], [-0.03, 16.68, 40.66], [1.88, 11.55, 40.57], [3.21, 7.46, 39.32], [-1.26, 11.81, 39.27], [-3.6, 14.36, 39.27], [-3.31, 9.65, 39.16], [4.96, 4.4, 39.1], [0.59, 10.52, 39.1], [-1.53, 16.35, 39.04], [-5.87, 8.37, 38.93], [1.19, 8.35, 38.93], [-1.43, 14.0, 38.88], [1.99, 11.39, 37.63], [-2.5, 10.95, 37.53], [3.95, 8.51, 37.54], [0.14, 14.61, 37.41], [-0.2, 7.65, 37.31], [-4.54, 13.8, 37.31], [-0.54, 9.91, 37.21], [4.34, 3.73, 37.08], [2.1, 13.58, 37.09], [-2.38, 13.13, 37.0], [1.03, 10.52, 35.69], [-1.58, 16.19, 35.6], [-3.2, 10.06, 35.58], [1.13, 8.18, 35.53], [3.34, 7.85, 35.45], [-1.0, 14.0, 35.46], [-5.76, 8.7, 35.42], [3.25, 10.2, 35.26], [0.85, 12.72, 35.33], [5.07, 4.76, 35.22], [-2.28, 13.01, 33.88], [-0.32, 7.82, 33.84], [-0.22, 10.17, 33.87], [-4.6, 6.6, 33.68], [-2.38, 10.75, 33.54], [1.96, 13.73, 33.59], [-0.04, 14.84, 33.52], [4.11, 8.23, 33.33], [-4.41, 13.56, 33.31], [-2.42, 8.48, 33.22], [-1.05, 13.54, 32.02], [-5.56, 8.75, 32.18], [0.93, 8.21, 32.09], [0.97, 12.58, 32.0], [0.53, 10.47, 31.82], [4.87, 4.3, 31.79], [2.86, 10.25, 31.7], [-1.53, 11.43, 31.6], [-3.08, 14.45, 31.58], [2.92, 7.91, 31.58]], "relaxed_positions_A": [[-4.34, 6.34, 7.53], [-4.35, 9.13, 7.49], [-2.18, 9.23, 9.43], [-2.17, 6.14, 9.46], [-4.34, 6.17, 11.84], [-4.34, 9.18, 11.84], [-2.17, 9.22, 13.92], [-2.17, 6.14, 13.92], [-4.35, 6.14, 16.09], [-4.35, 9.22, 16.09], [-2.17, 9.22, 18.27], [-2.17, 6.14, 18.27], [-4.35, 6.14, 20.44], [-4.35, 9.22, 20.44], [-2.17, 9.22, 22.61], [-2.17, 6.14, 22.61], [4.3, 12.29, 24.74], [-4.37, 9.25, 24.84], [-2.29, 9.29, 27.26], [-2.11, 6.21, 27.11], [3.75, 11.41, 30.01], [-4.27, 9.38, 29.4], [-4.34, 12.49, 7.53], [-4.35, 15.28, 7.49], [-2.18, 15.37, 9.43], [-2.17, 12.28, 9.46], [-4.34, 12.32, 11.84], [-4.34, 15.33, 11.84], [-2.17, 15.36, 13.92], [-2.17, 12.29, 13.92], [-4.35, 12.29, 16.09], [-4.35, 15.36, 16.09], [-2.17, 15.36, 18.27], [-2.17, 12.29, 18.27], [-4.35, 12.29, 20.44], [-4.35, 15.36, 20.44], [-2.17, 15.36, 22.61], [-2.17, 12.29, 22.61], [-4.32, 12.24, 24.73], [-4.35, 15.39, 24.73], [-2.11, 15.32, 26.94], [-2.18, 12.33, 26.93], [-3.99, 13.11, 29.93], [4.22, 3.32, 28.94], [0.0, 0.2, 7.53], [-0.0, 2.99, 7.49], [2.17, 3.08, 9.43], [-6.52, 12.28, 9.46], [0.0, 0.03, 11.84], [0.0, 3.04, 11.84], [2.17, 3.07, 13.92], [-6.52, 12.29, 13.92], [0.0, 0.0, 16.09], [0.0, 3.07, 16.09], [2.17, 3.07, 18.27], [-6.52, 12.29, 18.27], [0.0, 0.0, 20.44], [0.0, 3.07, 20.44], [2.17, 3.07, 22.61], [-6.52, 12.29, 22.61], [-8.58, 12.24, 24.77], [-0.04, 3.09, 24.74], [2.04, 2.98, 26.97], [-6.63, 12.25, 27.19], [-0.13, 18.18, 28.95], [-0.02, 3.23, 29.01], [0.0, 6.34, 7.53], [-0.0, 9.13, 7.49], [2.17, 9.23, 9.43], [2.17, 6.14, 9.46], [0.0, 6.17, 11.84], [0.0, 9.18, 11.84], [2.17, 9.22, 13.92], [2.17, 6.14, 13.92], [0.0, 6.14, 16.09], [0.0, 9.22, 16.09], [2.17, 9.22, 18.27], [2.17, 6.14, 18.27], [0.0, 6.14, 20.44], [0.0, 9.22, 20.44], [2.17, 9.22, 22.61], [2.17, 6.14, 22.61], [-0.12, 6.2, 24.77], [-0.02, 9.23, 24.77], [2.14, 9.28, 26.91], [2.13, 6.17, 26.95], [0.03, 6.15, 28.93], [0.12, 9.35, 29.07], [0.0, 12.49, 7.53], [-0.0, 15.28, 7.49], [-6.52, 9.23, 9.43], [2.17, 12.28, 9.46], [0.0, 12.32, 11.84], [0.0, 15.33, 11.84], [-6.52, 9.22, 13.92], [2.17, 12.29, 13.92], [0.0, 12.29, 16.09], [0.0, 15.36, 16.09], [-6.52, 9.22, 18.27], [2.17, 12.29, 18.27], [0.0, 12.29, 20.44], [0.0, 15.36, 20.44], [2.17, 15.36, 22.61], [2.17, 12.29, 22.61], [0.01, 12.3, 24.81], [0.03, 15.39, 24.78], [-6.37, 9.18, 27.35], [2.16, 12.31, 26.96], [-0.04, 12.24, 28.8], [-0.13, 15.34, 29.25], [4.35, 6.34, 7.53], [4.34, 9.13, 7.49], [-2.18, 3.08, 9.43], [6.52, 6.14, 9.46], [4.35, 6.17, 11.84], [4.35, 9.18, 11.84], [-2.17, 3.07, 13.92], [6.52, 6.14, 13.92], [4.35, 6.14, 16.09], [4.35, 9.22, 16.09], [-2.17, 3.07, 18.27], [6.52, 6.14, 18.27], [4.35, 6.14, 20.44], [4.35, 9.22, 20.44], [-2.17, 3.07, 22.61], [6.52, 6.14, 22.61], [4.34, 6.11, 24.6], [4.35, 9.26, 24.7], [-2.09, 3.18, 27.0], [6.56, 6.16, 26.9], [4.36, 6.12, 28.71], [4.34, 8.95, 29.11], [-2.29, 3.7, 48.27], [-0.39, 17.14, 48.07], [-0.14, 0.87, 48.2], [3.74, 3.33, 48.03], [6.36, 7.69, 47.9], [2.02, 4.59, 47.87], [0.13, 5.75, 47.99], [-4.49, 11.26, 47.69], [4.39, 10.46, 47.72], [6.3, 5.36, 47.66], [-1.11, 4.43, 46.56], [3.07, 5.61, 46.33], [0.72, 17.4, 46.27], [1.05, 3.55, 46.28], [0.65, 1.31, 46.18], [-3.73, 7.41, 46.25], [-5.83, 13.23, 46.03], [-1.5, 2.2, 45.99], [-3.16, 5.22, 46.02], [-5.72, 10.93, 45.93], [-2.37, 8.29, 44.62], [1.84, 4.77, 44.5], [-0.42, 5.38, 44.55], [4.5, 8.44, 44.37], [4.17, 10.71, 44.29], [-0.2, 16.85, 44.28], [3.83, 3.75, 44.22], [0.03, 0.67, 44.07], [6.48, 7.42, 44.08], [-6.71, 10.02, 43.97], [-3.3, 7.43, 42.65], [-5.92, 13.09, 42.6], [1.14, 3.85, 42.6], [-3.2, 5.08, 42.48], [-1.0, 4.75, 42.43], [-5.32, 10.91, 42.43], [-1.42, 2.56, 42.37], [-1.13, 7.08, 42.26], [5.22, 6.55, 42.26], [0.76, 1.69, 42.21], [2.08, 6.82, 40.96], [-4.7, 13.97, 40.86], [-4.55, 7.08, 40.88], [8.35, 6.56, 40.74], [1.98, 4.56, 40.64], [6.33, 7.63, 40.64], [4.32, 8.71, 40.54], [-0.17, 5.11, 40.41], [-0.02, 7.44, 40.42], [1.89, 2.31, 40.33], [-5.48, 10.51, 39.07], [-1.25, 2.57, 39.02], [-3.59, 5.12, 39.02], [5.39, 6.56, 38.91], [-3.72, 7.45, 38.86], [0.6, 1.28, 38.85], [-1.52, 7.11, 38.8], [2.83, 5.27, 38.69], [-7.49, 11.4, 38.69], [-1.42, 4.76, 38.64], [2.0, 2.15, 37.38], [6.2, 7.85, 37.29], [-4.73, 11.56, 37.3], [0.15, 5.38, 37.17], [-0.19, 16.85, 37.07], [4.16, 10.71, 37.07], [8.16, 6.82, 36.97], [-4.34, 6.78, 36.84], [2.11, 4.34, 36.85], [-2.37, 3.9, 36.75], [1.05, 1.3, 35.51], [-1.58, 6.96, 35.45], [5.48, 6.91, 35.43], [-7.55, 11.23, 35.35], [-5.36, 10.88, 35.28], [-0.96, 4.76, 35.27], [2.94, 5.64, 35.23], [-5.46, 13.22, 35.09], [0.89, 3.52, 35.14], [-3.61, 7.86, 35.1], [-2.22, 3.71, 33.73], [-0.33, 17.03, 33.69], [-0.22, 0.88, 33.78], [3.99, 3.49, 33.52], [6.33, 7.57, 33.43], [1.94, 4.67, 33.4], [-0.09, 5.63, 33.36], [-4.54, 11.29, 33.24], [4.38, 10.55, 33.26], [6.21, 5.3, 33.05], [-1.11, 4.14, 31.91], [3.23, 5.74, 31.84], [-7.82, 11.34, 31.95], [0.93, 3.35, 32.14], [0.61, 1.32, 31.81], [-3.79, 7.59, 31.82], [-5.69, 13.1, 31.5], [7.26, 8.17, 31.6], [-3.09, 5.44, 31.49], [-5.84, 10.79, 31.59], [-2.29, 12.91, 48.27], [-0.39, 7.92, 48.07], [-0.14, 10.09, 48.2], [3.74, 12.54, 48.03], [-2.33, 10.76, 47.9], [2.02, 13.81, 47.87], [0.13, 14.97, 47.99], [4.2, 8.18, 47.69], [-4.3, 13.53, 47.72], [-2.39, 8.43, 47.66], [-1.11, 13.65, 46.56], [-5.62, 8.69, 46.33], [0.72, 8.18, 46.27], [1.05, 12.76, 46.28], [0.65, 10.52, 46.18], [4.96, 4.33, 46.25], [2.86, 10.15, 46.03], [-1.5, 11.42, 45.99], [-3.16, 14.44, 46.02], [2.97, 7.85, 45.93], [6.33, 5.22, 44.62], [1.84, 13.99, 44.5], [-0.42, 14.59, 44.55], [-4.19, 11.51, 44.37], [-4.52, 13.78, 44.29], [-0.2, 7.63, 44.28], [3.83, 12.96, 44.22], [0.03, 9.89, 44.07], [-2.21, 10.49, 44.08], [1.98, 6.95, 43.97], [5.39, 4.36, 42.65], [2.77, 10.01, 42.6], [1.14, 13.07, 42.6], [-3.2, 14.3, 42.48], [-1.0, 13.96, 42.43], [3.37, 7.84, 42.43], [-1.42, 11.78, 42.37], [-1.13, 16.3, 42.26], [-3.47, 9.63, 42.26], [0.76, 10.91, 42.21], [-6.61, 9.89, 40.96], [3.99, 10.9, 40.86], [4.14, 4.01, 40.88], [-0.34, 9.63, 40.74], [1.98, 13.78, 40.64], [-2.36, 10.7, 40.64], [-4.37, 11.78, 40.54], [-0.17, 14.33, 40.41], [-0.02, 16.66, 40.42], [1.89, 11.52, 40.33], [3.22, 7.43, 39.07], [-1.25, 11.79, 39.02], [-3.59, 14.34, 39.02], [-3.3, 9.63, 38.91], [4.97, 4.37, 38.86], [0.6, 10.5, 38.85], [-1.52, 16.33, 38.8], [-5.86, 8.35, 38.69], [1.2, 8.33, 38.69], [-1.42, 13.98, 38.64], [2.0, 11.37, 37.38], [-2.49, 10.92, 37.29], [3.96, 8.49, 37.3], [0.15, 14.59, 37.17], [-0.19, 7.63, 37.07], [-4.53, 13.78, 37.07], [-0.53, 9.89, 36.97], [4.35, 3.71, 36.84], [2.11, 13.56, 36.85], [-2.37, 13.11, 36.75], [1.05, 10.5, 35.51], [-1.58, 16.19, 35.44], [-3.21, 10.02, 35.43], [1.15, 8.16, 35.36], [3.35, 7.83, 35.28], [-0.96, 13.99, 35.3], [-5.75, 8.69, 35.28], [3.25, 10.16, 35.1], [0.86, 12.69, 35.17], [5.08, 4.77, 35.06], [-2.23, 12.95, 33.79], [-0.33, 7.81, 33.72], [-0.24, 10.12, 33.79], [-4.63, 6.59, 33.58], [-2.36, 10.72, 33.44], [1.95, 13.74, 33.47], [-0.02, 14.83, 33.43], [4.17, 8.24, 33.25], [-4.36, 13.54, 33.24], [-2.43, 8.47, 33.11], [-1.05, 13.49, 32.0], [-5.52, 8.79, 32.2], [0.97, 8.22, 32.09], [0.98, 12.56, 31.97], [0.55, 10.47, 31.81], [4.86, 4.27, 31.77], [2.85, 10.23, 31.73], [-1.47, 11.41, 31.57], [-3.04, 14.46, 31.59], [2.93, 7.91, 31.58]], "largest_force_eV_per_A": 0.036}, "notes_on_the_results": {"warnings": ["Spin–orbit coupling may close or invert PbSe's gap, so its edges may be out by a few tenths of an eV.", "In the slab of Tm₂O₃, the elements' potentials have shifted from the bulk's by amounts that differ by 0.28 eV, and their mean places its edges.", "The joined cell has rearranged, moving an atom of Pb in PbSe by 1.4 Å, and another search could end elsewhere.", "The crystals have begun to react or mix, and the values include that. These atoms have lost at least half of their shortest bonds to their own crystal, and are bonded to the other: 1 Pb of PbSe (from Se to O).", "The comparison with measurements had no search of the whole zone, and took every spin–orbit shift from r²SCAN, so it doesn't test how the edges of PbSe are found here."], "why_null": "Values of lattice_lengths_A and fit that aren't known to be sound are left out."}, "run_times": ["structure search with the learned potential PET-MAD and D3 (332 atoms): 619 s on 16 vCPUs (Intel Xeon).", "r²SCAN+rVV10 potentials and edges of a bulk crystal in our DFT code, 2 runs (2 to 40 atoms): 4 to 13 s each on 16 vCPUs (AMD EPYC).", "HSE06 band edges of a bulk crystal in our DFT code (2 atoms): 6 s on 16 vCPUs (AMD EPYC).", "HSE06 band edges of a bulk crystal in our DFT code (40 atoms): 82 s on 60 vCPUs (AMD EPYC).", "r²SCAN+rVV10 relaxation of a slab in our DFT code, 2 runs (332 atoms): 1,702 to 2,114 s each on 60 vCPUs (Intel Xeon).", "r²SCAN+rVV10 single point of a slab in our DFT code, 2 runs (332 atoms): 488 to 702 s each on 60 vCPUs (Intel Xeon).", "r²SCAN+rVV10 relaxation of a slab in our DFT code, 3 runs (132 to 200 atoms): 130 to 465 s each on 16 vCPUs (AMD EPYC, Intel Xeon).", "r²SCAN+rVV10 single point of a slab in our DFT code, 3 runs (132 to 200 atoms): 139 to 183 s each on 16 vCPUs (AMD EPYC, Intel Xeon).", "HSE06 band edges of PbSe, at listed points and over the zone, in our DFT code (2 atoms): 9 s on 16 vCPUs (Intel Xeon).", "HSE06 band edges of PbSe over the zone, without and with spin–orbit coupling, each started from r²SCAN, in our DFT code (2 atoms): 41 s on 16 vCPUs (Intel Xeon).", "HSE06 band edges of Tm₂O₃, at listed points and over the zone, in our DFT code (40 atoms): 32 s on 16 vCPUs (Intel Xeon)."]}